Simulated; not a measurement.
{"material": "Immm Rb₂PtS₂(001) on P4₁2₁2 TeO₂(100)", "family": "junctions of semiconductors and insulators", "design": {"substrate": "TeO2", "film": "Rb2PtS2", "fit": 1}, "method": "One abrupt interface between two stoichiometric slabs in vacuum, at 0 K, with the film strained to the substrate. Indices are on the axes of each space group's standard setting. Each crystal was relaxed beforehand in r²SCAN+rVV10 in VASP. The learned potential PET-MAD ranked its faces and endings, and with D3 chose the arrangement, and but for magnetic metals and some other magnets set the film's thinning and inner displacements and each slab's far face, which DFT holds as they are. r²SCAN+rVV10 in our DFT code (PAW, 480 eV, dipole correction) relaxed up to 6 Å on each side of the interface, and the same atoms of each slab alone, for up to three pairs of endings. The values are those of the pair with the highest work of separation less the cost of its two cuts, which is the potential's less what the bare slabs gain in DFT. Band edges are those of the unstrained bulk crystals in HSE06, plus any spin–orbit shift from r²SCAN in VASP, lined up by the atoms' potentials in each slab's middle, and followed to the interface along any field there.", "check_against_measurements": {"summary": "The valence offsets were compared with published measurements on 103 pairs, whatever face was measured, and the conduction offsets on 40, many of them derived from measured gaps. They were 0.91 and 0.93 eV off (root mean square). Half of the valence offsets were within 0.38 eV, but 19 missed by over 1 eV, and the worst by 3.9 eV. Sorted afterwards, those with a face that is said to be made neutral by a partly filled plane, or with a warning of a field, did no better than predicting no change, and those with a gap of over 6 eV were about 1.2 eV off. The work and the dipole are unchecked. About a fifth of the library was added after this comparison: most of its magnets, ordered alloys and semimetals, every crystal of over 24 atoms, and those with Pr, Nd or a noble gas.", "properties": {"valence offset": {"bar": "missed, with a mean error in a change of 0.92 eV, against a bar of 0.35 and 1.76 for predicting no change", "least_change_taken_as_resolved": "0.95 eV"}, "conduction offset": {"bar": "missed, with a mean error in a change of 0.70 eV, against a bar of 0.35 and 1.42 for predicting no change", "least_change_taken_as_resolved": "0.95 eV"}}}, "known_limit": "Our DFT code often warns that a k-mesh, which is shifted off Γ, lacks the crystal's symmetry. For 107 bulk crystals with that warning, the HSE06 gaps were within 0.1 eV of VASP's. Its effect on the slabs is untested.", "warnings": ["Nothing tests how far the two crystals would react in time, or whether this interface could be grown. Other faces, endings or oxygen contents can give very different values."], "caution": "Some of these results are doubtful; see the notes after them.", "substrate": {"formula": "TeO2", "space_group": "P4_12_12", "lattice_lengths_A": [4.776, 4.776, 7.6], "face": "(100)", "cells_in_the_ending": 1, "outer_planes_before_relaxing": "Te, O at 0.5 Å, O₂ at 1.1 Å, O at 1.6 Å (the cut goes through a plane of Te₂, and leaves it partly filled, with Te)", "on_the_relaxed_bare_face": "each element's outermost atom lies at a depth of 0.0 Å for Te and 0.2 Å for O", "hse06_gap_eV": 4.13, "r2scan_rvv10_gap_without_spin_orbit_coupling_eV": 3.46, "spin_orbit_coupling_included": true, "bare_ionisation_energy_eV": 6.53, "bare_electron_affinity_eV": 2.41}, "film": {"formula": "Rb2PtS2", "space_group": "Immm", "lattice_lengths_A": [3.641, 7.262, 9.792], "face": "(001)", "cells_in_the_ending": 1, "outer_planes_before_relaxing": "Rb, PtS₂ at 1.9 Å", "on_the_relaxed_bare_face": "each element's outermost atom lies at a depth of 0.0 Å for Rb, 1.6 Å for Pt and 1.6 Å for S", "note": "The lattice lengths are the unstrained crystal's, and the bare levels the strained film's.", "hse06_gap_eV": 2.41, "r2scan_rvv10_gap_without_spin_orbit_coupling_eV": 1.5, "spin_orbit_coupling_included": true, "bare_ionisation_energy_eV": 2.47, "bare_electron_affinity_eV": 0.06}, "fit": "4 cells of Rb₂PtS₂(001) on 3 of TeO₂(100), with [100] along [001], in 108.9 Å² and 244 atoms; the film is strained by +4.3% and −1.4% in the plane and −0.3% along its normal", "values": {"valence_offset_eV": 2.06, "conduction_offset_eV": 0.35, "work_of_separation_J_per_m2": 0.71, "shortest_distance_across_A": 2.58, "interface_dipole_eV": -2.0, "alignment": "staggered (type II), with the lower conduction edge in TeO₂ and the higher valence edge in Rb₂PtS₂"}, "standard_errors": {}, "definitions": {"valence_offset_eV": "The film's valence edge less the substrate's.", "conduction_offset_eV": "The film's conduction edge less the substrate's.", "work_of_separation_J_per_m2": "The energy to part the interface into two relaxed slabs, with the film still strained.", "shortest_distance_across_A": "The shortest distance between an atom of the substrate and one of the film.", "interface_dipole_eV": "How far joining raises the film's levels against the substrate's, from where a common vacuum level puts them."}, "search": ["the learned potential PET-MAD, with D3's dispersion, relaxed 32 placings, and has a work of separation of 0.67 J/m² for this one", "TeO₂ ends, before relaxing and in one cell of its face, in Te, O at 0.5 Å, O₂ at 1.1 Å, O at 1.6 Å (the cut goes through a plane of Te₂, and leaves it partly filled, with Te)", "Rb₂PtS₂ ends, before relaxing and in one cell of its face, in Rb, PtS₂ at 1.9 Å"], "other_endings": [], "bonding": "shortest distance across 2.58 Å (Pt–Te, the film's atom first); contacts within 1.17 times their covalent radii and 0.7 Å of both atoms' shortest: Pt–Te 0.9 per nm² at 2.58 Å, Rb–O 11.0 per nm² at 2.60–3.15 Å, Rb–Te 0.9 per nm² at 3.26 Å", "structure": {"cell_A": [[0.0, 7.6, 0.0], [-14.328, 0.0, 0.0], [0.0, 0.0, 57.6]], "symbols": "Te O O O O Te Te O O O O Te Te O O O O Te Te O O O O Te Te O O O O Te Te O O O O Te Te O O O O Te Te O O O O Te Te O O O O Te Te O O O O Te Te O O O O Te Te O O O O Te Te O O O O Te Te O O O O Te Te O O O O Te Te O O O O Te Te O O O O Te Te O O O O Te Te O O O O Te Te O O O O Te Te O O O O Te Te O O O O Te Te O O O O Te Te O O O O Te Rb Pt S S Rb Rb Pt S S Rb Rb Pt S S Rb Rb Pt S S Rb Rb Pt S S Rb Rb Pt S S Rb Rb Pt S S Rb Rb Pt S S Rb Rb Pt S S Rb Rb Pt S S Rb Rb Pt S S Rb Rb Pt S S Rb Rb Pt S S Rb Rb Pt S S Rb Rb Pt S S Rb Rb Pt S S Rb Rb Pt S S Rb Rb Pt S S Rb Rb Pt S S Rb Rb Pt S S Rb", "substrate_atoms": 144, "positions_from_the_learned_potential_A": [[-4.88, 7.51, 7.11], [-6.37, 6.4, 7.29], [-7.9, 4.14, 8.08], [-5.49, 1.51, 7.85], [-8.67, 6.99, 8.67], [-7.31, 5.55, 9.07], [-7.08, 2.03, 9.32], [-5.93, 3.41, 9.91], [-8.83, 5.25, 10.51], [-6.43, 0.58, 10.41], [-8.31, 2.41, 10.97], [-9.44, 3.82, 11.57], [-4.91, 0.01, 11.73], [-6.03, 6.19, 12.28], [-7.82, 4.29, 12.83], [-5.43, 1.41, 12.91], [-8.4, 7.11, 13.41], [-7.27, 5.7, 13.96], [-7.05, 1.9, 14.17], [-5.93, 3.31, 14.72], [-8.9, 5.21, 15.22], [-6.51, 0.49, 15.3], [-8.32, 2.39, 15.8], [-9.44, 3.8, 16.34], [-4.88, 0.0, 16.56], [-6.01, 6.19, 17.11], [-7.82, 4.29, 17.61], [-5.43, 1.41, 17.69], [-8.4, 7.11, 18.19], [-7.27, 5.7, 18.73], [-7.05, 1.9, 18.95], [-5.93, 3.31, 19.5], [-8.9, 5.21, 20.0], [-6.51, 0.49, 20.07], [-8.33, 2.39, 20.59], [-9.46, 3.8, 21.13], [-4.92, 0.04, 21.34], [-6.11, 6.24, 21.88], [-7.9, 4.29, 22.5], [-5.56, 1.47, 22.39], [-8.59, 7.06, 23.03], [-7.25, 5.78, 23.48], [-7.18, 1.76, 23.71], [-5.88, 3.05, 24.37], [-8.6, 5.13, 25.37], [-6.59, 0.3, 24.68], [-8.23, 2.23, 25.6], [-9.49, 3.6, 25.94], [-0.1, 7.51, 7.11], [-1.59, 6.4, 7.29], [-3.12, 4.14, 8.08], [-0.72, 1.51, 7.85], [-3.89, 6.99, 8.67], [-2.53, 5.55, 9.07], [-2.3, 2.03, 9.32], [-1.15, 3.41, 9.91], [-4.05, 5.25, 10.51], [-1.66, 0.58, 10.41], [-3.53, 2.41, 10.97], [-4.66, 3.82, 11.57], [-0.13, 0.01, 11.73], [-1.26, 6.19, 12.28], [-3.04, 4.29, 12.83], [-0.66, 1.41, 12.91], [-3.62, 7.11, 13.41], [-2.5, 5.7, 13.96], [-2.28, 1.9, 14.17], [-1.16, 3.31, 14.72], [-4.12, 5.21, 15.22], [-1.73, 0.49, 15.3], [-3.54, 2.39, 15.8], [-4.67, 3.8, 16.34], [-0.11, 0.0, 16.56], [-1.23, 6.19, 17.11], [-3.04, 4.29, 17.61], [-0.66, 1.41, 17.69], [-3.62, 7.11, 18.19], [-2.5, 5.7, 18.73], [-2.28, 1.9, 18.95], [-1.16, 3.31, 19.5], [-4.12, 5.21, 20.0], [-1.73, 0.49, 20.07], [-3.55, 2.37, 20.64], [-4.67, 3.81, 21.16], [-0.14, 0.13, 21.43], [-1.33, 6.29, 22.01], [-3.17, 4.39, 22.52], [-0.73, 1.54, 22.52], [-3.79, 7.13, 23.16], [-2.45, 5.85, 23.57], [-2.28, 1.74, 24.06], [-1.11, 2.97, 25.09], [-4.2, 4.4, 25.96], [-1.7, 0.09, 24.69], [-3.61, 1.67, 25.68], [-5.08, 2.81, 26.18], [-9.65, 7.51, 7.11], [-11.15, 6.4, 7.29], [-12.68, 4.14, 8.08], [-10.27, 1.51, 7.85], [-13.44, 6.99, 8.67], [-12.09, 5.55, 9.07], [-11.85, 2.03, 9.32], [-10.7, 3.41, 9.91], [-13.6, 5.25, 10.51], [-11.21, 0.58, 10.41], [-13.09, 2.41, 10.97], [-14.21, 3.82, 11.57], [-9.68, 0.01, 11.73], [-10.81, 6.19, 12.28], [-12.6, 4.29, 12.83], [-10.21, 1.41, 12.91], [-13.17, 7.11, 13.41], [-12.05, 5.7, 13.96], [-11.83, 1.9, 14.17], [-10.71, 3.31, 14.72], [-13.67, 5.21, 15.22], [-11.28, 0.49, 15.3], [-13.1, 2.39, 15.8], [-14.22, 3.8, 16.34], [-9.66, 0.0, 16.56], [-10.78, 6.19, 17.11], [-12.6, 4.29, 17.61], [-10.21, 1.41, 17.69], [-13.17, 7.11, 18.19], [-12.05, 5.7, 18.73], [-11.83, 1.9, 18.95], [-10.71, 3.31, 19.5], [-13.67, 5.21, 20.0], [-11.28, 0.49, 20.07], [-13.09, 2.37, 20.66], [-14.22, 3.82, 21.16], [-9.69, 0.03, 21.3], [-10.9, 6.25, 21.84], [-12.68, 4.35, 22.5], [-10.25, 1.49, 22.37], [-13.28, 7.14, 23.11], [-11.99, 5.81, 23.53], [-11.74, 1.77, 23.82], [-10.48, 3.25, 24.31], [-13.32, 5.07, 25.19], [-11.04, 0.31, 24.67], [-12.56, 2.24, 25.77], [-13.78, 3.58, 26.22], [-9.41, 4.17, 50.49], [-12.99, 4.16, 48.85], [-11.51, 2.27, 48.86], [-7.31, 2.26, 48.86], [-9.41, 4.16, 46.92], [-12.99, 2.26, 45.81], [-9.41, 2.26, 43.94], [-7.92, 4.16, 43.94], [-10.9, 4.16, 43.94], [-12.99, 2.26, 42.08], [-9.41, 4.16, 40.91], [-12.99, 4.16, 39.06], [-11.5, 2.26, 39.06], [-7.32, 2.26, 39.06], [-9.41, 4.16, 37.2], [-12.99, 2.26, 36.03], [-9.41, 2.26, 34.18], [-7.92, 4.16, 34.18], [-10.9, 4.16, 34.18], [-12.95, 2.25, 32.26], [-9.44, 4.14, 30.87], [-13.0, 4.1, 29.13], [-11.52, 2.19, 29.15], [-7.26, 2.3, 29.34], [-5.75, 6.45, 26.64], [-2.24, 4.17, 50.49], [-5.83, 4.16, 48.85], [-4.34, 2.27, 48.86], [-0.15, 2.26, 48.86], [-2.25, 4.16, 46.92], [-5.83, 2.26, 45.81], [-2.24, 2.26, 43.94], [-0.76, 4.16, 43.94], [-3.73, 4.16, 43.94], [-5.83, 2.26, 42.08], [-2.25, 4.16, 40.91], [-5.82, 4.16, 39.06], [-4.34, 2.26, 39.06], [-0.15, 2.26, 39.06], [-2.25, 4.16, 37.2], [-5.83, 2.26, 36.03], [-2.24, 2.26, 34.18], [-0.76, 4.16, 34.18], [-3.73, 4.16, 34.18], [-5.84, 2.28, 32.34], [-2.22, 4.14, 31.22], [-5.79, 4.2, 29.39], [-4.32, 2.29, 29.25], [-0.15, 2.19, 29.32], [-2.3, 4.27, 27.84], [-9.41, 0.37, 50.49], [-12.99, 0.36, 48.85], [-11.51, 6.07, 48.86], [-7.31, 6.06, 48.86], [-9.41, 0.36, 46.92], [-12.99, 6.06, 45.81], [-9.41, 6.06, 43.94], [-7.92, 0.36, 43.94], [-10.9, 0.36, 43.94], [-12.99, 6.06, 42.08], [-9.41, 0.36, 40.91], [-12.99, 0.36, 39.06], [-11.5, 6.06, 39.06], [-7.32, 6.06, 39.06], [-9.41, 0.36, 37.2], [-12.99, 6.06, 36.03], [-9.41, 6.06, 34.18], [-7.92, 0.36, 34.18], [-10.9, 0.36, 34.18], [-12.93, 6.04, 32.29], [-9.43, 0.4, 31.0], [-13.0, 0.3, 29.28], [-11.53, 6.01, 29.19], [-7.27, 6.11, 29.48], [-9.64, 7.57, 26.95], [-2.24, 0.37, 50.49], [-5.83, 0.36, 48.85], [-4.34, 6.07, 48.86], [-0.15, 6.06, 48.86], [-2.25, 0.36, 46.92], [-5.83, 6.06, 45.81], [-2.24, 6.06, 43.94], [-0.76, 0.36, 43.94], [-3.73, 0.36, 43.94], [-5.83, 6.06, 42.08], [-2.25, 0.36, 40.91], [-5.82, 0.36, 39.06], [-4.34, 6.06, 39.06], [-0.15, 6.06, 39.06], [-2.25, 0.36, 37.2], [-5.83, 6.06, 36.03], [-2.24, 6.06, 34.18], [-0.76, 0.36, 34.18], [-3.73, 0.36, 34.18], [-5.84, 6.07, 32.41], [-2.22, 0.38, 31.13], [-5.79, 0.41, 29.44], [-4.3, 6.12, 29.51], [-0.13, 6.01, 29.39], [-1.97, 0.25, 27.46]], "relaxed_positions_A": [[-4.88, 7.51, 7.11], [-6.37, 6.4, 7.29], [-7.9, 4.14, 8.08], [-5.49, 1.51, 7.85], [-8.67, 6.99, 8.67], [-7.31, 5.55, 9.07], [-7.08, 2.03, 9.32], [-5.93, 3.41, 9.91], [-8.83, 5.25, 10.51], [-6.43, 0.58, 10.41], [-8.31, 2.41, 10.97], [-9.44, 3.82, 11.57], [-4.91, 0.01, 11.73], [-6.03, 6.19, 12.28], [-7.82, 4.29, 12.83], [-5.43, 1.41, 12.91], [-8.4, 7.11, 13.41], [-7.27, 5.7, 13.96], [-7.05, 1.9, 14.17], [-5.93, 3.31, 14.72], [-8.9, 5.21, 15.22], [-6.51, 0.49, 15.3], [-8.32, 2.39, 15.8], [-9.44, 3.8, 16.34], [-4.88, 0.0, 16.56], [-6.01, 6.19, 17.11], [-7.82, 4.29, 17.61], [-5.43, 1.41, 17.69], [-8.4, 7.11, 18.19], [-7.27, 5.7, 18.73], [-7.05, 1.9, 18.95], [-5.93, 3.31, 19.5], [-8.9, 5.21, 20.0], [-6.51, 0.49, 20.07], [-8.34, 2.36, 20.58], [-9.44, 3.79, 21.13], [-5.0, -0.06, 21.37], [-6.31, 6.22, 21.77], [-7.91, 4.21, 22.49], [-5.55, 1.34, 22.49], [-8.7, 6.89, 23.01], [-7.31, 5.72, 23.48], [-7.21, 1.73, 23.73], [-5.93, 2.98, 24.39], [-8.64, 5.17, 25.21], [-6.81, 0.23, 24.72], [-8.27, 2.32, 25.54], [-9.53, 3.65, 25.83], [-0.1, 7.51, 7.11], [-1.59, 6.4, 7.29], [-3.12, 4.14, 8.08], [-0.72, 1.51, 7.85], [-3.89, 6.99, 8.67], [-2.53, 5.55, 9.07], [-2.3, 2.03, 9.32], [-1.15, 3.41, 9.91], [-4.05, 5.25, 10.51], [-1.66, 0.58, 10.41], [-3.53, 2.41, 10.97], [-4.66, 3.82, 11.57], [-0.13, 0.01, 11.73], [-1.26, 6.19, 12.28], [-3.04, 4.29, 12.83], [-0.66, 1.41, 12.91], [-3.62, 7.11, 13.41], [-2.5, 5.7, 13.96], [-2.28, 1.9, 14.17], [-1.16, 3.31, 14.72], [-4.12, 5.21, 15.22], [-1.73, 0.49, 15.3], [-3.54, 2.39, 15.8], [-4.67, 3.8, 16.34], [-0.11, 0.0, 16.56], [-1.23, 6.19, 17.11], [-3.04, 4.29, 17.61], [-0.66, 1.41, 17.69], [-3.62, 7.11, 18.19], [-2.5, 5.7, 18.73], [-2.28, 1.9, 18.95], [-1.16, 3.31, 19.5], [-4.12, 5.21, 20.0], [-1.73, 0.49, 20.07], [-3.58, 2.31, 20.56], [-4.58, 3.78, 21.17], [-0.15, 0.11, 21.46], [-1.38, 6.29, 21.95], [-3.0, 4.21, 22.35], [-0.74, 1.52, 22.51], [-4.03, 6.68, 23.12], [-2.46, 5.73, 23.49], [-2.41, 1.67, 24.02], [-1.27, 2.58, 25.12], [-4.08, 4.2, 25.82], [-1.86, -0.11, 24.48], [-3.77, 1.41, 25.58], [-5.06, 2.7, 26.21], [-9.65, 7.51, 7.11], [-11.15, 6.4, 7.29], [-12.68, 4.14, 8.08], [-10.27, 1.51, 7.85], [-13.44, 6.99, 8.67], [-12.09, 5.55, 9.07], [-11.85, 2.03, 9.32], [-10.7, 3.41, 9.91], [-13.6, 5.25, 10.51], [-11.21, 0.58, 10.41], [-13.09, 2.41, 10.97], [-14.21, 3.82, 11.57], [-9.68, 0.01, 11.73], [-10.81, 6.19, 12.28], [-12.6, 4.29, 12.83], [-10.21, 1.41, 12.91], [-13.17, 7.11, 13.41], [-12.05, 5.7, 13.96], [-11.83, 1.9, 14.17], [-10.71, 3.31, 14.72], [-13.67, 5.21, 15.22], [-11.28, 0.49, 15.3], [-13.1, 2.39, 15.8], [-14.22, 3.8, 16.34], [-9.66, 0.0, 16.56], [-10.78, 6.19, 17.11], [-12.6, 4.29, 17.61], [-10.21, 1.41, 17.69], [-13.17, 7.11, 18.19], [-12.05, 5.7, 18.73], [-11.83, 1.9, 18.95], [-10.71, 3.31, 19.5], [-13.67, 5.21, 20.0], [-11.28, 0.49, 20.07], [-13.07, 2.4, 20.66], [-14.22, 3.81, 21.15], [-9.71, -0.02, 21.3], [-10.98, 6.2, 21.69], [-12.81, 4.37, 22.67], [-10.32, 1.4, 22.39], [-13.25, 7.13, 23.14], [-11.91, 5.83, 23.5], [-11.73, 1.79, 23.91], [-10.42, 3.29, 24.15], [-12.62, 5.32, 25.53], [-11.03, 0.39, 24.82], [-12.28, 2.49, 25.85], [-13.39, 3.88, 26.45], [-9.14, 4.24, 50.29], [-12.72, 4.23, 48.66], [-11.24, 2.34, 48.67], [-7.05, 2.33, 48.66], [-9.15, 4.23, 46.72], [-12.72, 2.33, 45.62], [-9.14, 2.33, 43.74], [-7.65, 4.23, 43.74], [-10.63, 4.22, 43.74], [-12.72, 2.33, 41.89], [-9.14, 4.23, 40.71], [-12.72, 4.23, 38.86], [-11.23, 2.33, 38.86], [-7.05, 2.32, 38.86], [-9.14, 4.23, 37.01], [-12.72, 2.33, 35.83], [-9.14, 2.33, 33.98], [-7.65, 4.23, 33.98], [-10.63, 4.22, 33.98], [-12.66, 2.31, 32.17], [-9.05, 4.22, 30.83], [-12.59, 4.19, 28.89], [-11.14, 2.26, 29.08], [-7.0, 2.36, 29.14], [-5.12, 6.59, 26.31], [-1.97, 4.24, 50.29], [-5.56, 4.23, 48.66], [-4.07, 2.34, 48.67], [0.12, 2.33, 48.66], [-1.98, 4.23, 46.72], [-5.56, 2.33, 45.62], [-1.97, 2.33, 43.74], [-0.49, 4.23, 43.74], [-3.46, 4.22, 43.74], [-5.56, 2.33, 41.89], [-1.98, 4.23, 40.71], [-5.55, 4.23, 38.86], [-4.07, 2.33, 38.86], [0.12, 2.32, 38.86], [-1.98, 4.23, 37.01], [-5.56, 2.33, 35.83], [-1.97, 2.33, 33.98], [-0.49, 4.23, 33.98], [-3.46, 4.22, 33.98], [-5.57, 2.33, 32.14], [-2.0, 4.22, 31.03], [-5.5, 4.27, 29.18], [-4.04, 2.33, 29.03], [0.24, 2.28, 29.18], [-2.11, 4.28, 27.52], [-9.14, 0.44, 50.29], [-12.72, 0.43, 48.66], [-11.24, 6.14, 48.67], [-7.05, 6.13, 48.66], [-9.15, 0.43, 46.72], [-12.72, 6.13, 45.62], [-9.14, 6.13, 43.74], [-7.65, 0.43, 43.74], [-10.63, 0.42, 43.74], [-12.72, 6.13, 41.89], [-9.14, 0.43, 40.71], [-12.72, 0.43, 38.86], [-11.23, 6.13, 38.86], [-7.05, 6.12, 38.86], [-9.14, 0.43, 37.01], [-12.72, 6.13, 35.83], [-9.14, 6.13, 33.98], [-7.65, 0.43, 33.98], [-10.63, 0.42, 33.98], [-12.67, 6.15, 32.18], [-9.07, 0.43, 30.89], [-12.62, 0.39, 29.13], [-11.17, 6.09, 29.09], [-6.97, 6.16, 29.19], [-9.13, 7.54, 26.82], [-1.97, 0.44, 50.29], [-5.56, 0.43, 48.66], [-4.07, 6.14, 48.67], [0.12, 6.13, 48.66], [-1.98, 0.43, 46.72], [-5.56, 6.13, 45.62], [-1.97, 6.13, 43.74], [-0.49, 0.43, 43.74], [-3.46, 0.42, 43.74], [-5.56, 6.13, 41.89], [-1.98, 0.43, 40.71], [-5.55, 0.43, 38.86], [-4.07, 6.13, 38.86], [0.12, 6.12, 38.86], [-1.98, 0.43, 37.01], [-5.56, 6.13, 35.83], [-1.97, 6.13, 33.98], [-0.49, 0.43, 33.98], [-3.46, 0.42, 33.98], [-5.58, 6.13, 32.2], [-1.96, 0.44, 30.96], [-5.52, 0.47, 29.22], [-4.01, 6.18, 29.32], [0.24, 6.09, 29.14], [-1.44, 0.47, 27.14]], "largest_force_eV_per_A": 0.071}, "notes_on_the_results": {"warnings": ["TeO₂'s bare levels, and so the dipole, are those of its partly filled plane, and may be far from a real surface's. So may the line-up, where the crystals hardly bond.", "The joined cell has rearranged, moving an atom of O in TeO₂ by 1.5 Å and an atom of Rb in Rb₂PtS₂ by 4.8 Å, and another search could end elsewhere.", "The crystals have begun to react or mix, and the values include that. These atoms have lost at least half of their shortest bonds to their own crystal, and are bonded to the other: 2 O of TeO₂ (from Te to Rb)."]}, "run_times": ["structure search with the learned potential PET-MAD and D3 (244 atoms): 858 s on 16 vCPUs (AMD EPYC).", "r²SCAN+rVV10 potentials and edges of a bulk crystal in our DFT code, 2 runs (5 to 12 atoms): 5 to 21 s each on 16 vCPUs (AMD EPYC, Intel Xeon).", "HSE06 band edges of a bulk crystal in our DFT code, 2 runs (5 to 12 atoms): 10 to 13 s each on 16 vCPUs (AMD EPYC).", "r²SCAN+rVV10 relaxation of a slab in our DFT code, 3 runs (100 to 244 atoms): 113 to 3,068 s each on 16 vCPUs (Intel Xeon).", "r²SCAN+rVV10 single point of a slab in our DFT code, 3 runs (100 to 244 atoms): 75 to 747 s each on 16 vCPUs (AMD EPYC, Intel Xeon)."]}